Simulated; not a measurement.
{"formula": "LaCuGa2Al4", "space_group": "P4/mmm", "property": "Bader charges", "method": {"name": "r²SCAN, with Bader's analysis of the density", "program": "our DFT code", "known_error": "In our tests on over 100 crystals, our DFT code's and VASP's mean charges of an element differed by 0.01 e in the median, and by about 0.3 e at most, in perchlorates, where our DFT code's match a calculation with all the electrons."}, "notes": ["A Bader charge is not an oxidation state: in a salt it's usually smaller, and in an alloy it also counts how the atoms share the space.", "Our own script averages the atoms' charges, and gives any maximum of the density on a bond between two like atoms of a non-metal or metalloid to those atoms.", "Electrons between the atoms, as in an electride, count as an atom's unless the density has a maximum there."], "structure": {"cell": {"a": 4.295, "c": 8.021}, "sites": [["La", "1a", 0, 0, 0], ["Cu", "1b", 0, 0, 0.5], ["Ga", "2h", 0.5, 0.5, 0.1523], ["Al", "4i", 0, 0.5, 0.3333]], "relaxed_in": "r²SCAN", "starting_structure": "a guess, made by putting other elements into another crystal's structure, and relaxing or resizing it with learned potentials"}, "values": {"mean_charges_e": {"La": 1.4, "Cu": -2.5, "Ga": -1.84, "Al": 1.2}, "mean_basin_volumes_Å3": {"La": 22.7, "Cu": 25.7, "Ga": 26.7, "Al": 11.6}}, "ground_state": {"method": "r²SCAN", "program": "our DFT code", "energy_above_hull_meV_per_atom": 0, "magnetic_order": "none"}, "run_times": {"this_property": ["Our DFT code, r²SCAN single point with Bader charges (8 atoms, 576 k-points): 22 s on 4 vCPUs (AMD EPYC)."]}}